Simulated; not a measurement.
{"film": "amorphous Ga–Zn oxide (Ga:Zn = 1:5)", "defect": "an oxygen vacancy", "series": "Oxygen vacancies in amorphous Ga–Zn oxide (Ga:Zn = 1:5), from site to site", "method": "Plane-wave PAW DFT in our DFT code, at the one k-point (¼, ¼, ¼) and at the film's own fixed lattice. r²SCAN found the structures, with the middle of a smooth cutoff at 330 eV in the searches and then at 540 eV. HSE06, DD-PBE0 and HISS are single points at those structures, at 510 eV. DD-PBE0 has 1/ε∞ = 0.288 of exact exchange, by the film's calculated ε∞, and HISS is a double range-separated hybrid. An even number of electrons was relaxed without spin, and then tested for a lower magnetic state in r²SCAN, but in the hybrids only at saddles with a narrow gap. \"HSE06, relaxed\" is no single point, but has each structure converged again in HSE06. At each charge DFT relaxed starting structures about the site, and for a full shell that stayed there a learned potential proposed more. The lowest form at the site was taken, which needn't be the lowest in the cell. Where hops were searched, it then settled, step by step, into any lower minimum that it reaches with its electrons kept, either over less than 0.2 eV or, if that minimum is no hop away, by a way no higher than its lowest hop. Values are for the settled form unless they say otherwise. A vacancy lies at that O site of the perfect film which is left over when all O are matched to those by the least movement, so it can move while trapped electrons stay on some of the same metals. An ionised one often settles at another site, and its main level then includes that move. Annealing, which wasn't done, would let an ionised one find lower sites and the glass close up further about it, and so raise its levels. A hop moves an O or H by over 1.5 Å to another site, or changes what an H is bonded to. It keeps any trapped electrons at every minimum and saddle on its way, and in r²SCAN has a barrier back of at least 0.15 eV. Its barrier is r²SCAN's highest saddle over the start, with no zero-point energy or correction for images. Where it has several, those within 0.1 eV of that one were tested too, and some lower ones, as where its prefactor is large. Its rate adds the waiting time over any of them that lengthens the wait by a quarter or more in some method. An untested one may still be the slowest. A rate is along that one way, and counts no time in any minimum but the start. A hop's end may fall further. A single hop may be undone, so these aren't the activation energies of diffusion. Climbing-image nudged elastic bands (NEBs) ran towards the likeliest neighbouring minima. A saddle was sought at each hump, and any that converged was relaxed down both sides, until saddles, or NEBs with no hump, joined the two ends, or a few rounds had run. The lowest hops found are given, with each sort of end in turn. Rates are from harmonic transition-state theory with quantum modes and no thermal expansion, times Skodje and Truhlar's tunnelling factor for a parabolic barrier. A prefactor is one saddle's rate divided by exp(−barrier/kT), so it includes the zero-point energy, which the barrier leaves out. Every method's rate has r²SCAN's prefactor, in which any other mode within 15 cm⁻¹ of zero counts as 15. The modes are the whole cell's, at the lower cutoff. Structures and charges are r²SCAN's. In, Ga and Zn count as bonded to O within 2.65, 2.35 and 2.5 Å, and to H within 2.45, 2.2 and 2.25. A bond to O is broken or made if it passes that by 0.15 Å on both sides. Coordinates are in Å from the O, the vacant site, the H or the middle of two H.", "film's_making": "The film is modelled by 7 cubic, periodic and stoichiometric cells of 150 atoms, with no surface and no hydrogen of their own. A learned potential cooled each from a melt, at 30 K/ps from 1,900 to 700 K, at no pressure. Most compositions were cooled more slowly, but those like this one then tend to crystallise. 1 more of this film's cells was dropped for beginning to crystallise. r²SCAN relaxed the cells to zero pressure, though a cube keeps a shear stress of about 1 GPa, and aged them: it put a vacancy (neutral, and +2) or a proton at each O, or a hydride beside each metal atom, relaxed, undid that and relaxed again, and kept any form that was over 0.04 eV lower with no O–O or metal–metal bond. A wider search can still find lower ones. A sputtered or ALD film isn't made so, and its structure may differ.", "known_errors": "At 34 sites r²SCAN's search was repeated with twice the effort and another seed. Of their 50 lowest barriers, 37 stayed within 0.05 eV. The rest moved by a median of 24%, and three several-fold, mostly as the defect began in another form. At the full cutoff and with opposite finite differences, 12 hops' r²SCAN prefactors moved by 0.08 of a decade (root mean square; 20%), but the harmonic approximation itself wasn't tested. Converged again in cells eight times as large, in r²SCAN at the lower cutoff, 61 barriers moved by 0.10 eV (root mean square; 12% of their mean), and most where the defect rearranges the film widely. Nine more had saddles whose filled level lay over r²SCAN's conduction edge or within 0.3 eV of it, and at least four of those ionised. Even with their electrons kept at the defect, the nine fell by 25% on average (17% in HSE06 at those structures), and two by over 75%. At the same structures, 31 r²SCAN barriers differed in VASP by 0.05 eV (root mean square; 6%). Against the RPA at the same structures, 36 barriers of defects with H were on average 12% lower in r²SCAN, and 7 to 8% in HSE06 and DD-PBE0, while HISS's scattered by 12%. For 24 of bare vacancies, the root mean square difference was 5% in HSE06 and DD-PBE0, 10% in r²SCAN and 14% in HISS. ", "lab_check": "We found no measured barrier or rate that is known to be this defect's, so these values are unchecked. Models of films' anneals and transistors' drift that were built on like calculations have missed their tests against measurements.", "cell": {"atoms": "Ga12 Zn60 O78", "side_Å": 12.24, "film's_density_g/cm³": 5.27}, "site": "cell 6, site 113 (GaZn3), an O that was chosen at random, apart from its cell's others", "charges": [{"charge": "+2", "start": {"vacant_O_site_in_the_perfect_film,_which_isn't_the_chosen_one": {"its_metals_(and_how_many_O_each_has)": "Zn at 1.94 Å (4 O), Zn at 1.94 Å (4 O), Zn at 1.95 Å (4 O), Zn at 2.23 Å (5 O)", "Bader_charge_e": -1.27, "electron's_potential_energy_over_the_mean_at_O_eV": 0.54}}, "search": "19 relaxations at neighbouring places, 38 NEBs and 30 saddles", "hops": [{"hop": "the vacancy moves", "saddles_on_the_way": 2, "at_the_highest": "a rearrangement on the way", "film's_change": {"furthest_move": "O by 1.94 Å", "move_over_0.5_Å": "4 O and 3 Zn", "bonds_broken": "1 Ga–O and 4 Zn–O", "bonds_made": "1 Ga–O and 4 Zn–O"}, "saddle": {"its_unstable_mode_moves_most": "O", "moving_O's_metals": "Ga at 1.97 Å (5 O), Zn at 1.98 Å (4 O), Ga at 1.99 Å (5 O)", "atoms_within_3.5_Å_of_the_moving_O_xyz": "O 0.00 0.00 0.00; Ga 0.20 -1.23 1.53; Zn -1.11 -0.15 -1.64; Ga -1.30 1.24 0.85; Ga 2.41 -0.57 -0.39; O -0.59 0.30 2.44; O 0.08 -2.63 0.17; O 2.09 -1.11 1.46; O -2.48 1.10 -0.64; O -0.25 1.27 -2.66; O 1.85 -0.87 -2.18; O -0.73 2.93 0.30; Zn 0.17 2.79 -1.42; Zn 0.60 -2.52 -2.06; O -1.32 -1.93 -2.53", "imaginary_wavenumber_cm⁻¹": 68}, "end": {"metals_about_the_emptied_site": "Zn4"}, "end_over_the_start_eV": {"r²SCAN": 0.71, "HSE06": 0.72, "DD-PBE0": 0.74, "HISS": 0.84}, "barrier_eV": {"r²SCAN": 0.96, "HSE06": 0.99, "DD-PBE0": 1.02, "HISS": 1.18, "HSE06, relaxed": 0.99}, "barrier's_range_across_methods": {"eV": 0.22, "percent_of_their_mean": 21}, "zero-point_change_eV": -0.04, "rates": {"100 °C": {"prefactor_THz": 6.8, "log10_of_the_rate_per_second": {"r²SCAN": -0.2, "HSE06": -0.5, "DD-PBE0": -1.0, "HISS": -3.1, "HSE06, relaxed": -0.6}, "range_in_decades": 2.9}, "250 °C": {"prefactor_THz": 5.5, "log10_of_the_rate_per_second": {"r²SCAN": 3.5, "HSE06": 3.2, "DD-PBE0": 2.9, "HISS": 1.4, "HSE06, relaxed": 3.2}, "range_in_decades": 2.1}, "400 °C": {"prefactor_THz": 5.0, "log10_of_the_rate_per_second": {"r²SCAN": 5.5, "HSE06": 5.3, "DD-PBE0": 5.0, "HISS": 3.9, "HSE06, relaxed": 5.3}, "range_in_decades": 1.6}}, "notes": ["At the end, relaxing in HSE06 led to another structure, with a move of 0.8 Å, so that has no value."]}, {"hop": "the vacancy moves", "saddles_on_the_way": 4, "film's_change": {"furthest_move": "O by 2.91 Å", "move_over_0.5_Å": "3 O and 3 Zn", "bonds_broken": "2 Ga–O and 6 Zn–O", "bonds_made": "6 Zn–O"}, "saddle": {"its_unstable_mode_moves_most": "O", "moving_O's_metals": "Ga at 1.83 Å (4 O), Zn at 1.90 Å (4 O), Zn at 2.39 Å (4 O), Zn at 2.45 Å (4 O)", "atoms_within_3.5_Å_of_the_moving_O_xyz": "O 0.00 0.00 0.00; Ga -0.55 1.38 1.07; Zn -0.03 -0.72 -1.75; Zn -1.57 -1.18 1.37; Zn 2.34 0.30 -0.66; O -1.74 0.58 2.25; O 1.94 -1.03 -1.90; O 0.89 2.01 2.05; O -0.32 -2.28 2.22; Zn 1.45 -2.44 1.52; O -1.47 2.87 0.48", "imaginary_wavenumber_cm⁻¹": 137}, "end": {"metals_about_the_emptied_site": "GaZn3"}, "end_over_the_start_eV": {"r²SCAN": 1.61, "HSE06": 1.66, "DD-PBE0": 1.68, "HISS": 1.73, "HSE06, relaxed": 1.66}, "barrier_eV": {"r²SCAN": 1.89, "HSE06": 1.94, "DD-PBE0": 1.96, "HISS": 1.99, "HSE06, relaxed": 1.94}, "barrier's_range_across_methods": {"eV": 0.1, "percent_of_their_mean": 5}, "zero-point_change_eV": -0.01, "rates": {"100 °C": {"prefactor_THz": 230.0, "log10_of_the_rate_per_second": {"r²SCAN": -11.2, "HSE06": -11.9, "DD-PBE0": -12.1, "HISS": -12.5, "HSE06, relaxed": -11.8}, "range_in_decades": 1.3}, "250 °C": {"prefactor_THz": 260.0, "log10_of_the_rate_per_second": {"r²SCAN": -3.8, "HSE06": -4.3, "DD-PBE0": -4.4, "HISS": -4.7, "HSE06, relaxed": -4.3}, "range_in_decades": 0.9}, "400 °C": {"prefactor_THz": 280.0, "log10_of_the_rate_per_second": {"r²SCAN": 0.3, "HSE06": -0.1, "DD-PBE0": -0.2, "HISS": -0.4, "HSE06, relaxed": -0.1}, "range_in_decades": 0.7}}}, {"hop": "the vacancy moves", "saddles_on_the_way": 3, "film's_change": {"furthest_move": "O by 2.42 Å", "move_over_0.5_Å": "7 O and 6 Zn", "bonds_broken": "2 Ga–O and 10 Zn–O", "bonds_made": "12 Zn–O"}, "saddle": {"its_unstable_mode_moves_most": "O", "moving_O's_metals": "Zn at 1.83 Å (3 O), Zn at 1.88 Å (4 O), Zn at 1.92 Å (4 O)", "atoms_within_3.5_Å_of_the_moving_O_xyz": "O 0.00 0.00 0.00; Zn 0.94 -0.19 -1.55; Zn -1.41 -0.89 0.86; Zn 0.54 1.40 1.19; O 2.43 0.80 1.07; Zn 2.43 -1.22 1.18; O -0.22 -1.47 -2.59; O 0.66 2.97 -0.01; O -1.70 -2.53 -0.12; O -3.06 0.27 0.69; O -0.73 1.77 2.60; O -1.15 -1.61 2.68; O 2.08 1.06 -2.43; Ga -0.77 3.16 -1.00; Zn 2.98 1.68 -0.65; O -2.55 -0.20 -2.39", "imaginary_wavenumber_cm⁻¹": 89}, "end": {"metals_about_the_emptied_site": "GaZn3"}, "end_over_the_start_eV": {"r²SCAN": 1.8, "HSE06": 1.83, "DD-PBE0": 1.8, "HISS": 1.77, "HSE06, relaxed": 1.82}, "barrier_eV": {"r²SCAN": 1.98, "HSE06": 2.0, "DD-PBE0": 1.96, "HISS": 1.88, "HSE06, relaxed": 1.99}, "barrier's_range_across_methods": {"eV": 0.12, "percent_of_their_mean": 6}, "zero-point_change_eV": 0.04, "rates": {"100 °C": {"prefactor_THz": 19.0, "log10_of_the_rate_per_second": {"r²SCAN": -13.4, "HSE06": -13.7, "DD-PBE0": -13.2, "HISS": -12.1, "HSE06, relaxed": -13.6}, "range_in_decades": 1.6}, "250 °C": {"prefactor_THz": 26.0, "log10_of_the_rate_per_second": {"r²SCAN": -5.6, "HSE06": -5.8, "DD-PBE0": -5.5, "HISS": -4.7, "HSE06, relaxed": -5.8}, "range_in_decades": 1.1}, "400 °C": {"prefactor_THz": 30.0, "log10_of_the_rate_per_second": {"r²SCAN": -1.3, "HSE06": -1.5, "DD-PBE0": -1.2, "HISS": -0.6, "HSE06, relaxed": -1.4}, "range_in_decades": 0.9}}}]}, {"charge": "0", "start": {"vacant_O_site_in_the_perfect_film": {"its_metals_(and_how_many_O_each_has)": "Ga at 1.86 Å (4 O), Zn at 2.01 Å (4 O), Zn at 2.05 Å (4 O), Zn at 2.16 Å (4 O)", "Bader_charge_e": -1.32, "electron's_potential_energy_over_the_mean_at_O_eV": -0.16}, "trapped_electrons": {"of_the_highest_filled_level": "Ga with 3 O has 21% (and gains 0.68 e), Zn with 3 O has 19% (and gains 0.42 e)", "closest_of_those_metals": "Ga–Zn at 2.44 Å, against 3.41 in the perfect film"}}, "search": "14 relaxations at neighbouring places, 19 NEBs and 14 saddles", "ionising": "It can give electrons to the conduction band. In r²SCAN the lowest such way found has its top 0.46 eV over the start. That is only an upper bound, and has no rate, since the band lies well over its true edge at this k-point. That way is lower than any hop that was found at this charge, so in r²SCAN it would probably ionise first.", "hops": [{"hop": "the vacancy moves", "saddles_on_the_way": 1, "film's_change": {"furthest_move": "O by 2.49 Å", "move_over_0.5_Å": "5 O and 3 Zn", "bonds_broken": "6 Zn–O", "bonds_made": "1 Ga–O and 8 Zn–O"}, "saddle": {"its_unstable_mode_moves_most": "O", "moving_O's_metals": "Zn at 1.82 Å (3 O), Zn at 1.91 Å (3 O), Zn at 1.98 Å (4 O)", "atoms_within_3.5_Å_of_the_moving_O_xyz": "O 0.00 0.00 0.00; Zn 1.48 0.73 -0.77; Zn -1.71 -0.09 0.84; Zn -0.26 -1.61 -1.12; O -1.35 -2.08 0.53; O 1.37 2.32 0.32; Zn 1.24 1.60 2.16; O 0.09 -0.90 -2.94; O 1.40 -2.78 -0.45; O 2.73 -0.53 -1.52; Zn -0.56 3.07 0.70; O -0.58 2.10 2.38; Zn 0.20 -2.95 1.34; Ga -2.74 1.63 -0.69; Zn -0.94 0.71 -3.29", "imaginary_wavenumber_cm⁻¹": 119}, "end": {"trapped_electrons": {"of_the_highest_filled_level": "Ga with 3 O has 15% (and gains 0.61 e), Zn with 4 O has 11% (and gains 0.21 e), Zn with 3 O has 10% (and gains 0.26 e)", "closest_of_those_metals": "Ga–Zn at 2.50 Å, against 2.73 in the perfect film"}, "metals_about_the_emptied_site": "Zn4"}, "end_over_the_start_eV": {"r²SCAN": 0.86, "HSE06": 0.97, "DD-PBE0": 1.03, "HISS": 1.23, "HSE06, relaxed": 0.97}, "barrier_eV": {"r²SCAN": 1.58, "HSE06": 1.66, "DD-PBE0": 1.69, "HISS": 1.76, "HSE06, relaxed": 1.66}, "barrier's_range_across_methods": {"eV": 0.18, "percent_of_their_mean": 11}, "zero-point_change_eV": 0.0, "rates": {"100 °C": {"prefactor_THz": 3.6, "log10_of_the_rate_per_second": {"r²SCAN": -8.8, "HSE06": -9.9, "DD-PBE0": -10.2, "HISS": -11.2, "HSE06, relaxed": -9.9}, "range_in_decades": 2.4}, "250 °C": {"prefactor_THz": 3.8, "log10_of_the_rate_per_second": {"r²SCAN": -2.6, "HSE06": -3.4, "DD-PBE0": -3.7, "HISS": -4.3, "HSE06, relaxed": -3.4}, "range_in_decades": 1.7}, "400 °C": {"prefactor_THz": 3.9, "log10_of_the_rate_per_second": {"r²SCAN": 0.8, "HSE06": 0.1, "DD-PBE0": 0.0, "HISS": -0.5, "HSE06, relaxed": 0.1}, "range_in_decades": 1.3}}}]}], "note_on_the_runs": "A run of rough relaxations has up to four, with the time of all and the steps of the longest.", "run_times": ["rough r²SCAN relaxations of a search, in our DFT code, 11 runs (149 atoms): 139 to 694 s each on 4 vCPUs (AMD EPYC, Intel Xeon).", "rough r²SCAN bands, with their saddles and descents, in our DFT code, 22 runs (149 atoms): 258 to 2,874 s each on 8 vCPUs (AMD EPYC, Intel Xeon).", "rough r²SCAN bands, with their saddles and descents, in our DFT code, 35 runs (149 atoms): 195 to 5,338 s each on 4 vCPUs (AMD EPYC, Intel Xeon).", "r²SCAN saddle search and single point, in our DFT code, 4 runs (149 atoms): 121 to 386 s each on 8 vCPUs (AMD EPYC, Intel Xeon).", "single points in HSE06, DD-PBE0, HISS, with the search for lower states, in our DFT code, 8 runs (149 atoms): 35 to 71 s each on one H100.", "HSE06 saddle search and single point, in our DFT code, 4 runs (149 atoms): 21 to 28 s each on one H100.", "r²SCAN relaxation and single point, in our DFT code, 5 runs (149 atoms): 187 to 480 s each on 8 vCPUs (AMD EPYC, Intel Xeon).", "HSE06 relaxation and single point, in our DFT code, 4 runs (149 atoms): 18 to 31 s each on one H100.", "the whole cell's rough r²SCAN force constants, by finite differences, in our DFT code, 6 runs (149 atoms): 138 to 176 s each on one H100."]}